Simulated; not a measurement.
{"material": "I-42d CuGaS₂(101) on I-42d ZnSnSb₂(101)", "family": "junctions of semiconductors and insulators", "design": {"substrate": "ZnSnSb2", "film": "CuGaS2", "fit": 1}, "method": "One abrupt interface between two stoichiometric slabs in vacuum, at 0 K, with the film strained to the substrate. Indices are on the axes of each space group's standard setting. Each crystal was relaxed beforehand in r²SCAN+rVV10 in VASP. The learned potential PET-MAD ranked its faces and endings, and with D3 chose the arrangement, and but for magnetic metals and some other magnets set the film's thinning and inner displacements and each slab's far face, which DFT holds as they are. r²SCAN+rVV10 in our DFT code (PAW, 480 eV, dipole correction) relaxed up to 6 Å on each side of the interface, and the same atoms of each slab alone, for up to three pairs of endings. The values are those of the pair with the highest work of separation less the cost of its two cuts, which is the potential's less what the bare slabs gain in DFT. Band edges are those of the unstrained bulk crystals in HSE06, plus any spin–orbit shift from r²SCAN in VASP, lined up by the atoms' potentials in each slab's middle, and followed to the interface along any field there.", "check_against_measurements": {"summary": "The valence offsets were compared with published measurements on 103 pairs, whatever face was measured, and the conduction offsets on 40, many of them derived from measured gaps. They were 0.91 and 0.93 eV off (root mean square). Half of the valence offsets were within 0.38 eV, but 19 missed by over 1 eV, and the worst by 3.9 eV. Sorted afterwards, those with a face that is said to be made neutral by a partly filled plane, or with a warning of a field, did no better than predicting no change, and those with a gap of over 6 eV were about 1.2 eV off. The work and the dipole are unchecked. About a fifth of the library was added after this comparison: most of its magnets, ordered alloys and semimetals, every crystal of over 24 atoms, and those with Pr, Nd or a noble gas.", "properties": {"valence offset": {"bar": "missed, with a mean error in a change of 0.92 eV, against a bar of 0.35 and 1.76 for predicting no change", "least_change_taken_as_resolved": "0.95 eV"}, "conduction offset": {"bar": "missed, with a mean error in a change of 0.70 eV, against a bar of 0.35 and 1.42 for predicting no change", "least_change_taken_as_resolved": "0.95 eV"}}}, "known_limit": "Our DFT code often warns that a k-mesh, which is shifted off Γ, lacks the crystal's symmetry. For 107 bulk crystals with that warning, the HSE06 gaps were within 0.1 eV of VASP's. Its effect on the slabs is untested.", "warnings": ["Nothing tests how far the two crystals would react in time, or whether this interface could be grown. Other faces, endings or oxygen contents can give very different values."], "caution": "Some of these results are doubtful; see the notes after them.", "substrate": {"formula": "ZnSnSb2", "space_group": "I-42d", "lattice_lengths_A": [6.287, 6.287, 12.616], "face": "(101)", "cells_in_the_ending": 2, "outer_planes_before_relaxing": "Sb, Zn₂ at 0.7 Å, Sb₂ at 1.3 Å, Sn₂ at 2.1 Å", "on_the_relaxed_bare_face": "each element's outermost atom lies at a depth of 0.0 Å for Sb, 1.0 Å for Zn and 1.8 Å for Sn", "hse06_gap_eV": 0.36, "r2scan_rvv10_gap_without_spin_orbit_coupling_eV": 0.23, "spin_orbit_coupling_included": true, "bare_ionisation_energy_eV": 4.33, "bare_electron_affinity_eV": 3.97}, "film": {"formula": "CuGaS2", "space_group": "I-42d", "lattice_lengths_A": [5.306, 5.306, 10.462], "face": "(101)", "cells_in_the_ending": 1, "outer_planes_before_relaxing": "Cu, S at 0.6 Å, Cu at 1.2 Å, S at 1.8 Å", "on_the_relaxed_bare_face": "each element's outermost atom lies at a depth of 0.0 Å for S, 0.5 Å for Cu and 2.0 Å for Ga", "note": "The lattice lengths are the unstrained crystal's, and the bare levels the strained film's.", "hse06_gap_eV": 2.18, "r2scan_rvv10_gap_without_spin_orbit_coupling_eV": 1.28, "spin_orbit_coupling_included": true, "bare_ionisation_energy_eV": 5.88, "bare_electron_affinity_eV": 3.7}, "fit": "3 cells of CuGaS₂(101) on 2 of ZnSnSb₂(101), with [11-1] along [010], in 88.6 Å² and 184 atoms; the film is strained by −2.1% and −3.0% in the plane and +2.6% along its normal", "values": {"valence_offset_eV": -1.41, "conduction_offset_eV": 0.41, "work_of_separation_J_per_m2": 0.77, "shortest_distance_across_A": 2.36, "interface_dipole_eV": 0.14, "alignment": "straddling (type I), with the lower conduction edge in ZnSnSb₂ and the higher valence edge in ZnSnSb₂"}, "standard_errors": {}, "definitions": {"valence_offset_eV": "The film's valence edge less the substrate's.", "conduction_offset_eV": "The film's conduction edge less the substrate's.", "work_of_separation_J_per_m2": "The energy to part the interface into two relaxed slabs, with the film still strained.", "shortest_distance_across_A": "The shortest distance between an atom of the substrate and one of the film.", "interface_dipole_eV": "How far joining raises the film's levels against the substrate's, from where a common vacuum level puts them."}, "search": ["the learned potential PET-MAD, with D3's dispersion, relaxed 128 placings of 4 pairs of endings, and has a work of separation of 0.82 J/m² for this one", "ZnSnSb₂(101) is made neutral by a partly filled outer plane, and ends, before relaxing and in 2 cells of its face, in Sb, Zn₂ at 0.7 Å, Sb₂ at 1.3 Å, Sn₂ at 2.1 Å", "CuGaS₂ ends, before relaxing and in one cell of its face, in Cu, S at 0.6 Å, Cu at 1.2 Å, S at 1.8 Å"], "other_endings": ["in the same DFT with CuGaS₂ ending in S, Ga at 0.6 Å, S at 1.2 Å, Ga at 1.8 Å, which ranks 0.09 J/m² behind: valence offset −0.81 eV, conduction offset +1.01 eV, dipole +0.91 eV and work of separation 0.69 J/m², with a bare ionisation energy of 6.05 eV for CuGaS₂ and S–Zn nearest across (its joined cell's furthest atom, of Sb, moved 1.21 Å; less sure, for a rearranged joined cell, a rearranged bare slab and the start of a reaction or of mixing)", "in the same DFT with ZnSnSb₂ ending in Zn, Sb at 0.7 Å, Zn at 1.4 Å, Sb₂ at 2.0 Å, which ranks 0.19 J/m² behind: valence offset −1.04 eV, conduction offset +0.79 eV, dipole +0.33 eV and work of separation 0.52 J/m², with a bare ionisation energy of 4.51 eV for ZnSnSb₂ and S–Zn nearest across (its joined cell's furthest atom, of Zn, moved 1.26 Å; less sure, for next to no gap in the joined cell, a rearranged joined cell and a rearranged bare slab)"], "bonding": "shortest distance across 2.36 Å (S–Zn, the film's atom first); contacts within 1.17 times their covalent radii and 0.7 Å of both atoms' shortest: S–Zn 2.3 per nm² at 2.36–2.42 Å, Cu–Sb 5.6 per nm² at 2.49–2.76 Å, S–Sb 1.1 per nm² at 2.62 Å", "structure": {"cell_A": [[6.287, 0.0, 0.0], [0.0, 14.096, 0.0], [0.0, 0.0, 60.48]], "symbols": "Sb Zn Zn Sb Sb Sn Sn Sb Sb Sn Sn Sb Sb Zn Zn Sb Sb Zn Zn Sb Sb Sn Sn Sb Sb Sn Sn Sb Sb Zn Zn Sb Sb Zn Zn Sb Sb Sn Sn Sb Sb Sn Sn Sb Sb Zn Zn Sb Sb Zn Zn Sb Sb Sn Sn Sb Sb Sn Sn Sb Sb Zn Zn Sb S Ga S Ga S Cu S Cu S Ga S Ga S Cu S Cu S Ga S Ga S Cu S Cu S Ga S Ga S Cu S Cu S Ga S Ga S Cu S Cu S Ga S Ga S Cu S Cu S Ga S Ga S Cu S Cu S Ga S Ga S Cu S Cu S Ga S Ga S Cu S Cu S Ga S Ga S Cu S Cu S Ga S Ga S Cu S Cu S Ga S Ga S Cu S Cu S Ga S Ga S Cu S Cu S Ga S Ga S Cu S Cu S Ga S Ga S Cu S Cu", "substrate_atoms": 64, "positions_from_the_learned_potential_A": [[2.22, 11.42, 7.08], [2.81, 13.87, 8.08], [5.15, 6.59, 8.37], [1.62, 2.17, 7.96], [4.32, 9.41, 8.09], [3.35, 4.48, 8.82], [0.14, 11.22, 9.01], [4.81, 13.47, 9.71], [1.27, 6.34, 9.67], [0.15, 1.6, 10.32], [3.01, 8.5, 10.45], [4.67, 3.66, 11.23], [1.59, 10.73, 11.36], [6.25, 5.64, 11.84], [3.23, 12.78, 11.75], [1.74, 0.75, 12.51], [4.88, 7.8, 12.51], [3.14, 2.86, 13.21], [0.0, 9.91, 13.21], [1.57, 4.9, 13.76], [4.72, 11.95, 13.76], [3.14, 7.08, 14.62], [0.0, 0.04, 14.62], [4.55, 2.15, 15.32], [1.4, 9.2, 15.32], [0.0, 4.26, 16.02], [3.14, 11.31, 16.02], [4.72, 6.45, 16.88], [1.57, 13.5, 16.88], [0.0, 8.49, 17.43], [3.14, 1.44, 17.43], [1.74, 3.55, 18.13], [4.88, 10.6, 18.13], [3.14, 5.66, 18.84], [0.0, 12.71, 18.84], [1.57, 7.7, 19.39], [4.72, 0.65, 19.39], [3.14, 9.89, 20.24], [0.0, 2.84, 20.24], [4.55, 4.95, 20.95], [1.4, 12.0, 20.95], [0.0, 7.07, 21.65], [3.14, 0.02, 21.65], [4.72, 9.25, 22.5], [1.57, 2.21, 22.5], [0.0, 11.29, 23.06], [3.14, 4.24, 23.06], [1.75, 6.34, 23.79], [4.89, 13.4, 23.7], [3.12, 8.5, 24.47], [6.2, 1.46, 24.39], [1.44, 10.42, 25.08], [4.73, 3.53, 25.03], [3.09, 12.56, 25.68], [0.04, 5.7, 25.98], [4.78, 7.99, 26.5], [1.43, 0.66, 26.34], [0.31, 9.87, 27.72], [3.06, 2.78, 27.18], [4.56, 11.92, 27.94], [1.7, 5.04, 28.32], [6.24, 13.88, 28.25], [3.25, 7.11, 28.35], [4.41, 1.45, 29.24], [3.39, 0.42, 53.4], [0.28, 11.32, 52.27], [2.47, 11.16, 52.4], [3.37, 13.09, 51.67], [5.51, 12.72, 50.91], [0.29, 0.59, 50.46], [2.4, 14.06, 49.8], [3.48, 1.84, 49.2], [1.42, 10.79, 48.56], [2.48, 12.71, 47.98], [2.5, 2.8, 47.37], [5.63, 0.02, 46.75], [1.47, 13.63, 46.16], [2.49, 1.46, 45.54], [0.42, 10.36, 44.94], [1.46, 12.28, 44.34], [1.48, 2.36, 43.72], [4.63, 13.67, 43.13], [0.46, 13.16, 42.51], [1.49, 0.98, 41.89], [3.61, 0.49, 41.3], [0.44, 11.82, 40.69], [2.56, 11.32, 40.08], [3.61, 13.24, 39.49], [5.72, 12.71, 38.86], [0.48, 0.53, 38.28], [2.6, 0.03, 37.66], [3.63, 1.94, 37.04], [1.57, 10.85, 36.45], [2.59, 12.78, 35.83], [2.62, 2.94, 35.25], [5.78, 0.06, 34.69], [1.6, 13.7, 34.04], [2.58, 1.56, 33.46], [0.67, 10.36, 32.73], [1.71, 12.32, 32.22], [1.56, 2.47, 31.62], [0.88, 8.91, 31.03], [0.75, 13.21, 30.41], [2.27, 0.73, 30.28], [1.3, 5.11, 53.4], [4.47, 1.92, 52.27], [0.37, 1.77, 52.4], [1.27, 3.7, 51.67], [3.42, 3.33, 50.91], [4.48, 5.29, 50.46], [0.31, 4.66, 49.8], [1.39, 6.54, 49.2], [5.61, 1.4, 48.56], [0.39, 3.31, 47.98], [0.41, 7.5, 47.37], [3.54, 4.72, 46.75], [5.66, 4.23, 46.16], [0.39, 6.16, 45.54], [4.61, 0.96, 44.94], [5.66, 2.88, 44.34], [5.67, 7.05, 43.72], [2.53, 4.27, 43.13], [4.65, 3.76, 42.51], [5.68, 5.68, 41.89], [1.52, 5.19, 41.3], [4.63, 2.42, 40.69], [0.47, 1.92, 40.08], [1.51, 3.84, 39.49], [3.62, 3.32, 38.86], [4.67, 5.23, 38.28], [0.5, 4.72, 37.66], [1.54, 6.64, 37.04], [5.76, 1.46, 36.45], [0.49, 3.38, 35.83], [0.55, 7.63, 35.22], [3.67, 4.85, 34.59], [5.81, 4.38, 34.05], [0.62, 6.26, 33.41], [4.74, 1.07, 32.97], [5.73, 2.98, 32.27], [5.95, 7.06, 31.46], [4.98, 13.81, 31.22], [4.64, 3.76, 30.42], [0.05, 5.2, 30.2], [5.49, 9.81, 53.4], [2.37, 6.62, 52.27], [4.56, 6.47, 52.4], [5.46, 8.4, 51.67], [1.32, 8.02, 50.91], [2.39, 9.99, 50.46], [4.5, 9.36, 49.8], [5.58, 11.24, 49.2], [3.52, 6.1, 48.56], [4.58, 8.01, 47.98], [4.6, 12.2, 47.37], [1.44, 9.42, 46.75], [3.57, 8.93, 46.16], [4.59, 10.86, 45.54], [2.52, 5.66, 44.94], [3.56, 7.58, 44.34], [3.58, 11.75, 43.72], [0.43, 8.97, 43.13], [2.55, 8.46, 42.51], [3.58, 10.38, 41.89], [5.71, 9.89, 41.3], [2.54, 7.12, 40.69], [4.66, 6.62, 40.08], [5.7, 8.54, 39.49], [1.53, 8.02, 38.86], [2.58, 9.93, 38.28], [4.7, 9.42, 37.66], [5.73, 11.34, 37.04], [3.66, 6.15, 36.45], [4.68, 8.08, 35.83], [4.72, 12.25, 35.23], [1.66, 9.52, 34.61], [3.77, 8.95, 33.95], [4.84, 10.87, 33.43], [2.72, 5.75, 32.73], [3.81, 7.65, 32.07], [3.86, 11.88, 31.64], [2.48, 4.43, 30.89], [2.91, 8.52, 30.19], [3.67, 10.56, 29.84]], "relaxed_positions_A": [[2.22, 11.42, 7.08], [2.81, 13.87, 8.08], [5.15, 6.59, 8.37], [1.62, 2.17, 7.96], [4.32, 9.41, 8.09], [3.35, 4.48, 8.82], [0.14, 11.22, 9.01], [4.81, 13.47, 9.71], [1.27, 6.34, 9.67], [0.15, 1.6, 10.32], [3.01, 8.5, 10.45], [4.67, 3.66, 11.23], [1.59, 10.73, 11.36], [6.25, 5.64, 11.84], [3.23, 12.78, 11.75], [1.74, 0.75, 12.51], [4.88, 7.8, 12.51], [3.14, 2.86, 13.21], [0.0, 9.91, 13.21], [1.57, 4.9, 13.76], [4.72, 11.95, 13.76], [3.14, 7.08, 14.62], [0.0, 0.04, 14.62], [4.55, 2.15, 15.32], [1.4, 9.2, 15.32], [0.0, 4.26, 16.02], [3.14, 11.31, 16.02], [4.72, 6.45, 16.88], [1.57, 13.5, 16.88], [0.0, 8.49, 17.43], [3.14, 1.44, 17.43], [1.74, 3.55, 18.13], [4.88, 10.6, 18.13], [3.14, 5.66, 18.84], [0.0, 12.71, 18.84], [1.57, 7.7, 19.39], [4.72, 0.65, 19.39], [3.14, 9.89, 20.24], [0.0, 2.84, 20.24], [4.55, 4.95, 20.95], [1.4, 12.0, 20.95], [0.0, 7.07, 21.65], [3.14, 0.02, 21.65], [4.72, 9.25, 22.5], [1.57, 2.21, 22.5], [0.0, 11.29, 23.06], [3.14, 4.24, 23.06], [1.75, 6.34, 23.8], [4.89, 13.41, 23.7], [3.12, 8.5, 24.46], [6.2, 1.46, 24.39], [1.43, 10.42, 25.08], [4.73, 3.53, 25.04], [3.11, 12.56, 25.67], [0.01, 5.71, 25.98], [4.77, 8.02, 26.52], [1.43, 0.64, 26.34], [0.37, 9.87, 27.74], [3.05, 2.78, 27.17], [4.57, 11.89, 27.94], [1.72, 5.05, 28.31], [6.24, 13.86, 28.23], [3.26, 7.13, 28.36], [4.41, 1.45, 29.23], [3.41, 0.42, 53.42], [0.29, 11.33, 52.29], [2.48, 11.17, 52.41], [3.38, 13.1, 51.69], [5.53, 12.73, 50.93], [0.31, 0.6, 50.47], [2.42, 14.06, 49.82], [3.5, 1.85, 49.21], [1.44, 10.8, 48.58], [2.5, 12.71, 48.0], [2.52, 2.81, 47.38], [5.65, 0.03, 46.76], [1.49, 13.64, 46.17], [2.51, 1.47, 45.56], [0.44, 10.36, 44.95], [1.48, 12.28, 44.36], [1.5, 2.36, 43.73], [4.64, 13.67, 43.14], [0.47, 13.17, 42.53], [1.5, 0.99, 41.91], [3.63, 0.5, 41.32], [0.46, 11.82, 40.7], [2.58, 11.32, 40.1], [3.62, 13.24, 39.5], [5.74, 12.72, 38.88], [0.5, 0.54, 38.29], [2.62, 0.03, 37.67], [3.65, 1.95, 37.06], [1.58, 10.86, 36.47], [2.6, 12.78, 35.85], [2.63, 2.94, 35.27], [5.79, 0.07, 34.69], [1.6, 13.7, 34.06], [2.58, 1.56, 33.46], [0.67, 10.37, 32.76], [1.7, 12.33, 32.23], [1.56, 2.48, 31.63], [0.89, 8.89, 31.09], [0.74, 13.22, 30.42], [2.27, 0.74, 30.3], [1.31, 5.12, 53.42], [4.48, 1.93, 52.29], [0.39, 1.77, 52.41], [1.29, 3.7, 51.69], [3.43, 3.33, 50.93], [4.5, 5.3, 50.47], [0.32, 4.67, 49.82], [1.4, 6.55, 49.21], [5.63, 1.4, 48.58], [0.4, 3.32, 48.0], [0.42, 7.51, 47.38], [3.55, 4.73, 46.76], [5.68, 4.24, 46.17], [0.41, 6.16, 45.56], [4.63, 0.97, 44.95], [5.67, 2.88, 44.36], [5.69, 7.06, 43.73], [2.54, 4.28, 43.14], [4.66, 3.77, 42.53], [5.7, 5.69, 41.91], [1.53, 5.2, 41.32], [4.65, 2.43, 40.7], [0.48, 1.93, 40.1], [1.53, 3.85, 39.5], [3.64, 3.32, 38.88], [4.69, 5.24, 38.29], [0.52, 4.73, 37.67], [1.55, 6.65, 37.06], [5.77, 1.46, 36.47], [0.51, 3.39, 35.85], [0.56, 7.62, 35.24], [3.68, 4.85, 34.61], [5.82, 4.37, 34.06], [0.62, 6.25, 33.42], [4.74, 1.08, 32.97], [5.72, 2.99, 32.27], [5.95, 7.05, 31.48], [4.96, 13.82, 31.22], [4.64, 3.77, 30.41], [0.06, 5.2, 30.2], [5.5, 9.82, 53.42], [2.39, 6.63, 52.29], [4.58, 6.47, 52.41], [5.48, 8.4, 51.69], [1.34, 8.03, 50.93], [2.4, 10.0, 50.47], [4.51, 9.36, 49.82], [5.59, 11.25, 49.21], [3.53, 6.1, 48.58], [4.59, 8.01, 48.0], [4.62, 12.21, 47.38], [1.46, 9.43, 46.76], [3.58, 8.94, 46.17], [4.6, 10.86, 45.56], [2.53, 5.66, 44.95], [3.58, 7.58, 44.36], [3.59, 11.76, 43.73], [0.45, 8.98, 43.14], [2.57, 8.47, 42.53], [3.6, 10.39, 41.91], [5.73, 9.9, 41.32], [2.55, 7.13, 40.7], [4.68, 6.63, 40.1], [5.72, 8.54, 39.5], [1.54, 8.02, 38.88], [2.59, 9.94, 38.29], [4.71, 9.43, 37.67], [5.74, 11.35, 37.06], [3.68, 6.16, 36.47], [4.7, 8.09, 35.85], [4.73, 12.26, 35.25], [1.66, 9.51, 34.63], [3.77, 8.95, 33.97], [4.84, 10.87, 33.44], [2.72, 5.73, 32.75], [3.81, 7.64, 32.09], [3.85, 11.89, 31.67], [2.48, 4.44, 30.89], [2.91, 8.54, 30.22], [3.62, 10.59, 29.85]], "largest_force_eV_per_A": 0.034}, "notes_on_the_results": {"warnings": ["ZnSnSb₂'s bare levels, and so the dipole, are those of its partly filled plane, and may be far from a real surface's. So may the line-up, where the crystals hardly bond.", "r²SCAN all but closes ZnSnSb₂'s gap, so its edges are less sure.", "Alone, the slab of ZnSnSb₂ has rearranged, moving an atom of Zn by 1.5 Å. Its bare levels are that slab's, and the work is measured against it."]}, "run_times": ["structure search with the learned potential PET-MAD and D3 (184 atoms): 644 s on 16 vCPUs (AMD EPYC).", "r²SCAN+rVV10 potentials and edges of a bulk crystal in our DFT code, 2 runs (8 atoms): 7 to 10 s each on 16 vCPUs (AMD EPYC).", "HSE06 band edges of a bulk crystal in our DFT code, 2 runs (8 atoms): 11 to 34 s each on 16 vCPUs (AMD EPYC, Intel Xeon).", "r²SCAN+rVV10 relaxation of a slab in our DFT code, 7 runs (64 to 184 atoms): 103 to 857 s each on 16 vCPUs (AMD EPYC).", "r²SCAN+rVV10 single point of a slab in our DFT code, 7 runs (64 to 184 atoms): 62 to 455 s each on 16 vCPUs (AMD EPYC)."]}